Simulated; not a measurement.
{"series": "W clusters on bare Si₀.₅Ge₀.₅(100), with buckled dimers (p(2×2))", "what_changes": "the number of atoms", "about": "These values are gathered from the members' own records, and the series may have further members that aren't given here. A pair of members is compared in the methods that have both. The methods disagree on it if two put it in opposite orders, each by more than any stated margin, and it's otherwise too close to tell if one is within that margin. Signs are counted likewise. A percentage is null where the mean size is within the margin. Agreement between methods doesn't show that they're right.", "quantities": [{"quantity": "energy per atom over the bulk metal, in eV", "methods_and_checks": ["Slab DFT in our DFT code, on the lowest flat and heaped clusters that a search with learned potentials and DFT found. Each semilocal method relaxed those, and any hybrid's or VASP's values are single points. A positive binding is a gain. One that breaks or much stretches a bond of the slab counts as reacted, and is used only where no other was found, or where most clusters react. A cluster is heaped if an atom sits on top of others, or stands over 1.2 Å above one and clearly further from the slab, so an upright one counts. Any other is called flat, and can be tilted, puckered or even three-dimensional. Either may be a saddle. This method missed our own marks against measurements. In r²SCAN+rVV10, dimers' binding on metals had a median error of 47% (0.09 eV; always guessing the measured median gives 34%), too strong in 6 of 14, with the right sign in 10 of 11 changes over 0.1 eV. Lone atoms' binding, nearly all on metals, had a median error of 26% (0.53 eV; always guessing the measured median gives 15%), too strong in 21 of 26, with the right sign in 48 of 62 changes over 0.1 eV. Whether the flat cluster of six is the lower gave the observed wetting in 50 of 59 pairs, and wrongly said 'wets' in 9 and 'does not wet' in 0, while guessing that metals alone are wetted gets 50. No nitride, silica or passivated face was among these. The search can miss a form's lowest cluster, and the slab, its mesh or a sheet's cell can be too small. A search of twice the effort from another seed, on 25 random pairs whose surface mostly stays intact, ended over 0.1 eV lower for 8 of 129 structures and as much higher for 1 (by at most 1.2 eV, or 11% of that one's binding against free atoms). It found 6 forms that the first hadn't, and missed 3. With a denser mesh (and a metal one layer thicker) or a wider sheet, the binding per atom of 12 clusters of four against free atoms moved by at most 0.09 eV (2%). Heaped less flat moved by at most 0.11 eV (10% of its mean size), but for one case whose new search missed the lowest heap, by 2.0 eV."], "members": [{"member": "2 atoms", "note": "The surface reacts, and a lower structure may well have been missed.", "r²SCAN+rVV10": 2.24, "PBEsol": 2.05, "rev-vdW-DF2": 2.12}, {"member": "3 atoms", "note": "The surface reacts, and a lower structure may well have been missed.", "r²SCAN+rVV10": 1.62, "PBEsol": 1.41, "rev-vdW-DF2": 1.48}], "agreement": {"margin": 0.04, "all methods": {"on_each_member's_sign": {"agree": 2, "disagree": 0}, "on_each_pair's_order": {"agree": 1, "disagree": 0}}, "PBEsol against r²SCAN+rVV10": {"on_each_member's_sign": {"agree": 2, "disagree": 0}, "on_each_pair's_order": {"agree": 1, "disagree": 0}, "mean_difference": -0.2, "mean_absolute_difference_as_percent_of_the_mean_size": 10.4, "mean_absolute_difference_in_changes_between_members_as_percent_of_their_mean_size": 3.2}, "rev-vdW-DF2 against r²SCAN+rVV10": {"on_each_member's_sign": {"agree": 2, "disagree": 0}, "on_each_pair's_order": {"agree": 1, "disagree": 0}, "mean_difference": -0.13, "mean_absolute_difference_as_percent_of_the_mean_size": 6.7, "mean_absolute_difference_in_changes_between_members_as_percent_of_their_mean_size": 3.2}}}]}